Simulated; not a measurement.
{"title": "Ordered monolayers of R–PO(OH)₂ (R = 11-aminoundecyl) on bare W(110)", "method": "Plane-wave PAW DFT in VASP 6.6.1, at 0 K with no vibrations. rev-vdW-DF2 relaxed the structures, and r²SCAN+rVV10, optB88-vdW and BEEF-vdW are single points on those. The three vdW-DFs use VASP's recommended PAW datasets at 500 eV, and r²SCAN+rVV10 harder ones at 600 eV. The single points have real-space projectors, a dipole correction and on a metal a finer mesh of k-points than the relaxations. Smearing is Gaussian, of 0.15 eV on a metal and otherwise 0.03, and energies are extrapolated to none. At each density, rigid molecules with extended chains were packed from random starts, the learned potential PET-MAD-S with D3 relaxed and varied the best of those, and DFT relaxed the lowest few. The free molecule is the lowest of up to four conformers, with its chain extended. A second search on the potential began from the lowest arrangements of the heads and their protons that it had found with ethyl tails.", "known_errors": "This kind of calculation missed our marks against measured monolayers, each of which was compared at its measured density, or else at the one with the lowest energy per molecule. For 33 layers the change of work function was off by 0.5 to 0.6 eV (69 to 87%, by the functional), mostly too negative, which is about as poor as guessing one value. Only 8 of those were measured from a clean face, and there rev-vdW-DF2 was off by 0.4 eV (56%). The tilts of 22 were off by 23° (109%), mostly too large. The thicknesses of 13 were off by 18%, and the densities of 18 by 19%, both mostly too small. The energies are unchecked. A second, harder search of 55 random layers found a packing over 0.1 eV lower for 3 of them, by up to 0.3 eV (16%). It moved their changes of work function, which depend strongly on the packing, by about 0.14 eV (12%) on average, and by up to 1.6 eV. Finer k-points moved 16 layers' energies by at most 0.02 eV (0.3% on average). The layer is a perfect crystal with at most three molecules in its cell, on a flat face. So small a cell can space the heads unevenly, which overstates a layer's crowding. A real layer has disordered chains, domains and pinholes, and may rebuild the face, as thiolates do on Cu, Ag and Au by binding adatoms. The search started from the stated form of the head, with acidic protons free to move, so another form may be lower. No barrier to forming the layer, or to its falling apart, was calculated. The energies leave out the entropy that a gas loses on binding, and any solvent, so they don't by themselves say which density forms. ", "face": {"name": "bare W(110)", "made": "The slab was cut from the bulk crystal, with 4 atomic layers. The lowest 2 are held at the bulk's places. It keeps the lattice constants of r²SCAN+rVV10, and was relaxed again in each layer's own cell."}, "molecule": {"formula": "C₁₁H₂₆NO₃P", "smiles": "OP(=O)(O)CCCCCCCCCCCN", "R": "11-aminoundecyl"}, "equation": "R–PO(OH)₂ → RPO₃H* + ½ H₂", "notation": "* marks what is on the face, and a negative energy is downhill from the clean face and the gas. A tilt is from the face's normal, and the thickness runs from the clean face's highest atom to each molecule's highest, both other than H, and is averaged over the cell's molecules. The change of work function is that of the vacuum level over the face, against that under the slab.", "layers": [{"molecules_per_nm²": 4.72, "area_per_molecule_Å²": 21.2, "molecules_in_the_cell": 1, "k_points": "9×10", "energy_of_the_equation_per_molecule_eV": {"rev-vdW-DF2": -3.83, "r²SCAN+rVV10": -4.07, "optB88-vdW": -4.31, "BEEF-vdW": -3.13}, "energy_per_area_in_rev-vdW-DF2_eV_per_nm²": -18.1, "change_of_work_function_eV": {"rev-vdW-DF2": -3.45, "r²SCAN+rVV10": -3.55, "optB88-vdW": -3.41}, "work_function_of_the_clean_slab_eV": {"rev-vdW-DF2": 5.07, "r²SCAN+rVV10": 5.02, "optB88-vdW": 5.07, "BEEF-vdW": 5.07}, "tilt_of_each_tail_degrees": [33], "thickness_Å": 15.8, "gauche_bonds_within_the_cell's_tails": 0, "each_molecule's_bonds_to_the_face_Å": ["O–W 2.19, O–W 2.22, O–W 2.40"], "packings_relaxed_with_the_potential": 240, "DFT's_other_packings_above_it_eV_per_molecule": [0.04, 0.07]}, {"molecules_per_nm²": 4.04, "area_per_molecule_Å²": 24.7, "molecules_in_the_cell": 2, "k_points": "4×9", "energy_of_the_equation_per_molecule_eV": {"rev-vdW-DF2": -3.63, "r²SCAN+rVV10": -3.84, "optB88-vdW": -4.09, "BEEF-vdW": -3.02}, "energy_per_area_in_rev-vdW-DF2_eV_per_nm²": -14.7, "change_of_work_function_eV": {"rev-vdW-DF2": -3.55, "r²SCAN+rVV10": -3.92, "optB88-vdW": -3.55}, "work_function_of_the_clean_slab_eV": {"rev-vdW-DF2": 5.12, "r²SCAN+rVV10": 5.02, "optB88-vdW": 5.07, "BEEF-vdW": 5.07}, "tilt_of_each_tail_degrees": [40, 43], "thickness_Å": 14.4, "gauche_bonds_within_the_cell's_tails": 0, "each_molecule's_bonds_to_the_face_Å": ["O–W 2.18, O–W 2.23, O–W 2.43", "O–W 2.15, O–W 2.19, O–W 2.52"], "packings_relaxed_with_the_potential": 238, "DFT's_other_packings_above_it_eV_per_molecule": [0.0, 0.05, 0.1, 0.2]}, {"molecules_per_nm²": 3.54, "area_per_molecule_Å²": 28.3, "molecules_in_the_cell": 1, "k_points": "7×9", "energy_of_the_equation_per_molecule_eV": {"rev-vdW-DF2": -3.62, "r²SCAN+rVV10": -3.83, "optB88-vdW": -4.11, "BEEF-vdW": -2.99}, "energy_per_area_in_rev-vdW-DF2_eV_per_nm²": -12.8, "change_of_work_function_eV": {"rev-vdW-DF2": -2.66, "r²SCAN+rVV10": -2.8, "optB88-vdW": -2.62}, "work_function_of_the_clean_slab_eV": {"rev-vdW-DF2": 5.06, "r²SCAN+rVV10": 5.02, "optB88-vdW": 5.06, "BEEF-vdW": 5.05}, "tilt_of_each_tail_degrees": [51], "thickness_Å": 12.4, "gauche_bonds_within_the_cell's_tails": 0, "each_molecule's_bonds_to_the_face_Å": ["O–W 2.11, O–W 2.17"], "packings_relaxed_with_the_potential": 234, "DFT's_other_packings_above_it_eV_per_molecule": [0.19]}], "between_the_densities": {"molecules_per_nm²_with_the_lowest_energy_per_molecule": {"rev-vdW-DF2": 4.72, "r²SCAN+rVV10": 4.72, "optB88-vdW": 4.72, "BEEF-vdW": 4.72}, "one_density_is_within_0.05_eV_of_the_lowest_in_every_method": true, "energy_of_each_added_molecule_eV": {"from 3.54 to 4.04 per nm²": {"rev-vdW-DF2": -3.7, "r²SCAN+rVV10": -3.9, "optB88-vdW": -3.9, "BEEF-vdW": -3.2}, "from 4.04 to 4.72 per nm²": {"rev-vdW-DF2": -5.0, "r²SCAN+rVV10": -5.4, "optB88-vdW": -5.6, "BEEF-vdW": -3.8}}, "note": "An added molecule's energy is a small difference between two layers, which magnifies their errors several times."}, "structure_of_one_layer": {"molecules_per_nm²": 4.72, "cell_Å": [[0.913, 5.162, 0.0], [-3.65, 2.581, 0.0], [0.0, 0.0, 42.0]], "atoms_Å": ["W -2.74 3.87 1.00 held", "W -1.83 5.16 3.24 held", "W -1.83 1.29 5.49", "W -0.92 2.58 7.67", "W 0.00 3.87 1.00 held", "W 0.00 0.00 3.24 held", "W -2.74 3.87 5.48", "W -1.82 5.16 7.73", "W -1.83 1.29 1.00 held", "W -0.91 2.58 3.24 held", "W -0.00 3.87 5.48", "W -3.65 2.59 7.68", "O -7.18 5.20 9.89", "P -6.15 4.19 10.40", "O -6.35 2.76 9.91", "O -4.70 4.83 10.04", "C -6.21 4.22 12.20", "C -7.50 3.64 12.80", "C -7.62 3.97 14.29", "C -8.88 3.42 14.96", "C -8.98 3.80 16.43", "C -10.24 3.26 17.12", "C -10.35 3.66 18.59", "C -11.59 3.10 19.28", "C -11.72 3.52 20.75", "C -12.94 2.91 21.43", "C -13.09 3.32 22.90", "N -14.23 2.63 23.50", "H -3.99 4.09 10.12", "H -5.32 3.69 12.59", "H -6.09 5.28 12.49", "H -7.52 2.55 12.64", "H -8.37 4.03 12.25", "H -7.59 5.07 14.42", "H -6.73 3.59 14.82", "H -9.77 3.80 14.42", "H -8.91 2.32 14.85", "H -8.97 4.91 16.53", "H -8.09 3.44 16.97", "H -10.24 2.15 17.04", "H -11.14 3.60 16.57", "H -9.44 3.34 19.13", "H -10.36 4.77 18.66", "H -11.57 1.99 19.22", "H -12.50 3.42 18.73", "H -10.80 3.23 21.30", "H -11.77 4.62 20.80", "H -12.89 1.81 21.38", "H -13.86 3.20 20.88", "H -13.15 4.43 22.96", "H -12.18 3.02 23.45", "H -15.11 2.93 23.06", "H -14.32 2.87 24.49"]}, "run_times": ["rev-vdW-DF2 relaxation of a molecule in VASP, with the learned potential PET-MAD-S choosing the steps, 4 runs (42 atoms): 250 to 518 s each on 32 vCPUs (AMD EPYC, Intel Xeon).", "single points of a molecule in VASP, in rev-vdW-DF2, optB88-vdW, BEEF-vdW (42 atoms): 497 s on 32 vCPUs (AMD EPYC).", "single points of a molecule in VASP, in r²SCAN+rVV10 (42 atoms): 528 s on 32 vCPUs (Intel Xeon).", "rev-vdW-DF2 relaxation of a molecule in VASP, with the learned potential PET-MAD-S choosing the steps (2 atoms): 160 s on 8 vCPUs (AMD EPYC).", "single points of a molecule in VASP, in rev-vdW-DF2, optB88-vdW, BEEF-vdW (2 atoms): 206 s on 8 vCPUs (AMD EPYC).", "single points of a molecule in VASP, in r²SCAN+rVV10 (2 atoms): 183 s on 8 vCPUs (AMD EPYC).", "search over packings with the learned potential PET-MAD-S and D3, 12 runs (24 to 57 atoms): 120 to 429 s each on 16 vCPUs (AMD EPYC, Intel Xeon).", "rev-vdW-DF2 relaxation in VASP, with the learned potential PET-MAD-S choosing the steps, 12 runs (53 to 110 atoms): 750 to 3,646 s each on 32 vCPUs (AMD EPYC, Intel Xeon).", "rev-vdW-DF2 relaxation in VASP, with the learned potential PET-MAD-S choosing the steps, 9 runs (12 to 28 atoms): 656 to 3,917 s each on 16 vCPUs (AMD EPYC, Intel Xeon).", "single points in VASP, in rev-vdW-DF2, optB88-vdW, BEEF-vdW, 6 runs (53 to 110 atoms): 1,977 to 8,383 s each on 32 vCPUs (AMD EPYC, Intel Xeon).", "single points in VASP, in r²SCAN+rVV10, 6 runs (12 to 110 atoms): 2,488 to 10,092 s each on 32 vCPUs (AMD EPYC, Intel Xeon).", "single points in VASP, in rev-vdW-DF2, with spin, 3 runs (53 to 110 atoms): 672 to 1,029 s each on 32 vCPUs (AMD EPYC).", "single points in VASP, in rev-vdW-DF2, optB88-vdW, BEEF-vdW, 6 runs (12 to 28 atoms): 2,171 to 4,755 s each on 16 vCPUs (AMD EPYC).", "search over packings with the learned potential PET-MAD-S and D3, 6 runs (52 to 110 atoms): 205 to 926 s each on 32 vCPUs (AMD EPYC, Intel Xeon)."]}